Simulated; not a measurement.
{"subject": "Segregation of Zr to the (11-23)[1-100] symmetric tilt boundary of Ru (hcp)", "series": ["Guests at the (11-23)[1-100] symmetric tilt boundary of Ru (hcp), in which the guest changes", "Zr at the grain boundaries of Ru (hcp), in which the boundary changes", "Zr at the (11-23)[1-100] symmetric tilt boundary of hcp metals, in which the host changes"], "method": "Plane-wave PAW r²SCAN, at a cutoff of 450 eV, with no spin–orbit coupling, zero-point energy or entropy. The periodic cell has 156 sites and one guest for every 0.83 nm² of the boundary, 9.2 Å from its images. Its size is fixed, and its second boundary, whose atoms are held, is 13.0 Å away. The learned potential PET-MAD proposed forms at the boundary from 23 starts. r²SCAN relaxed 7 of those forms, mostly the likeliest to be lowest. The perfect crystal, in a cell of 96 sites, was searched likewise. The starts had the guest both on sites and in holes, and an atom that it replaces goes to the perfect crystal. A guest beside a vacancy wasn't tried, and a large one may lie lower there. Relaxations ran to 0.015 eV/Å, looser than the program's default, on 4 k-points with a Gaussian smearing of 0.25 eV. Each energy is a single point on 25 k-points, at a smearing of 0.15 eV, with a search for lower electronic states, extrapolated to no smearing. In those the program solves a few k-points and interpolates to the rest, which isn't its default, and the search's trials take a coarser mesh. The other cells' meshes are about as dense. The other methods are such single points on r²SCAN's lowest structures, scaled to their own volume of Ru: PBEsol (360 eV, lengths × 0.9954) and RPBE (360 eV, lengths × 1.0116). Neighbours are an element's atoms up to 1.25 times as far as its nearest. A segregation energy is a form's energy less that of the guest's lowest form in the perfect crystal, so a negative one means that the boundary binds it. Whether the guest would dissolve or precipitate isn't tested.", "known_errors": "In our tests on 14 cases in metals, twice the area moved the lowest segregation energy by 0.04 eV on average (6% of the mean size, and at most 0.20 eV), and the change in the work of separation by 0.05 eV on average (5% of the mean size, and at most 0.39 eV). Harder searches on other potentials found a form over 0.05 eV lower, in the bulk or at the boundary, in none of 40 random cases, and on the faces in 1 of 40.", "lab_check": "This sort missed its lab check, of segregation energies in metals. Differences between guests' enthalpies in one metal were off by 0.43 eV, or 139% of their measured size. The median of three of our higher-energy boundaries stood for a polycrystal. Ours is the lowest site's energy at 0 K, while a measurement is made hot, and averages over many sites.", "clean_boundary": {"method": "r²SCAN", "crystal": "hcp", "disorientation_deg": 87.18, "energy_J_m2": 1.886, "excess_volume_A": 0.29, "work_of_separation_J_m2": 5.13, "roomiest_hole_radius_A": 2.09, "roomiest_hole_radius_in_the_bulk_A": 1.89, "repeat_in_coincidence_cells": 1, "found_by": "A search of 1,621 trials on interatomic potentials, ranked by the learned PET-MAD, varied the grains' slide, the boundary's number of atoms and its repeat, at the crystal's composition. r²SCAN relaxed the lowest candidates, and this is the lowest of those that ended soundly, or the simplest that ties with it."}, "in_the_perfect_crystal": [{"form": "in place of Ru", "r²SCAN": {"site_without_the_guest": {"neighbours": "12 Ru at a mean 2.67 Å", "Voronoi_volume_A3": 13.5}, "guest_to_neighbours_A": {"Ru": [2.71, 2.71, 2.71, 2.71, 2.71, 2.71, 2.76, 2.76, 2.76, 2.76, 2.76, 2.77]}, "guest_Voronoi_volume_A3": 14.5, "largest_move_of_the_host_A": 0.07, "guest_Bader_charge_e": 1.58}}], "at_the_boundary": [{"form": "in place of Ru, on the plane (the roomiest site)", "such_places_per_nm2": 3.63, "r²SCAN": {"site_without_the_guest": {"neighbours": "12 Ru at a mean 2.77 Å", "Voronoi_volume_A3": 15.4}, "guest_to_neighbours_A": {"Ru": [2.72, 2.72, 2.75, 2.76, 2.78, 2.78, 2.87, 2.87, 2.93, 2.93, 2.97, 2.98]}, "guest_Voronoi_volume_A3": 16.4, "largest_move_of_the_host_A": 0.13, "guest_Bader_charge_e": 1.63, "segregation_energy_eV": -1.6}}, {"form": "in place of Ru, 0.6 Å from the plane", "such_places_per_nm2": 7.26, "r²SCAN": {"site_without_the_guest": {"neighbours": "10 Ru at a mean 2.67 Å", "Voronoi_volume_A3": 14.6}, "guest_to_neighbours_A": {"Ru": [2.58, 2.6, 2.63, 2.71, 2.77, 2.81, 2.84, 2.87, 3.0, 3.03, 3.09, 3.09]}, "guest_Voronoi_volume_A3": 16.0, "largest_move_of_the_host_A": 0.26, "guest_Bader_charge_e": 1.58, "segregation_energy_eV": -1.12}}, {"form": "in place of Ru, 1.2 Å from the plane", "such_places_per_nm2": 7.26, "r²SCAN": {"site_without_the_guest": {"neighbours": "10 Ru at a mean 2.65 Å", "Voronoi_volume_A3": 14.2}, "guest_to_neighbours_A": {"Ru": [2.47, 2.67, 2.69, 2.7, 2.74, 2.76, 2.77, 2.82, 2.85, 2.98]}, "guest_Voronoi_volume_A3": 15.8, "largest_move_of_the_host_A": 0.18, "guest_Bader_charge_e": 1.54, "segregation_energy_eV": -0.71}}, {"form": "in place of Ru, 1.7 Å from the plane", "such_places_per_nm2": 7.26, "r²SCAN": {"site_without_the_guest": {"neighbours": "11 Ru at a mean 2.66 Å", "Voronoi_volume_A3": 13.8}, "guest_to_neighbours_A": {"Ru": [2.57, 2.66, 2.67, 2.73, 2.73, 2.75, 2.77, 2.78, 2.8, 2.85, 2.99]}, "guest_Voronoi_volume_A3": 15.4, "largest_move_of_the_host_A": 0.27, "guest_Bader_charge_e": 1.56, "segregation_energy_eV": -0.6}}, {"form": "in place of Ru, 2.0 Å from the plane", "such_places_per_nm2": 7.26, "r²SCAN": {"site_without_the_guest": {"neighbours": "11 Ru at a mean 2.68 Å", "Voronoi_volume_A3": 14.2}, "guest_to_neighbours_A": {"Ru": [2.54, 2.63, 2.71, 2.75, 2.79, 2.8, 2.81, 2.85, 2.89, 2.9, 2.97]}, "guest_Voronoi_volume_A3": 15.8, "largest_move_of_the_host_A": 0.24, "guest_Bader_charge_e": 1.57, "segregation_energy_eV": -0.39}}, {"form": "in place of Ru, 2.6 Å from the plane", "such_places_per_nm2": 7.26, "r²SCAN": {"site_without_the_guest": {"neighbours": "12 Ru at a mean 2.68 Å", "Voronoi_volume_A3": 13.6}, "guest_to_neighbours_A": {"Ru": [2.66, 2.69, 2.71, 2.72, 2.74, 2.75, 2.8, 2.8, 2.8, 2.83, 2.84, 2.85]}, "guest_Voronoi_volume_A3": 14.9, "largest_move_of_the_host_A": 0.15, "guest_Bader_charge_e": 1.57, "segregation_energy_eV": -0.27}}, {"form": "in place of Ru, 3.6 Å from the plane (the tightest site)", "such_places_per_nm2": 7.26, "r²SCAN": {"site_without_the_guest": {"neighbours": "12 Ru at a mean 2.67 Å", "Voronoi_volume_A3": 13.4}, "guest_to_neighbours_A": {"Ru": [2.67, 2.69, 2.7, 2.71, 2.72, 2.73, 2.74, 2.75, 2.76, 2.77, 2.79, 2.79]}, "guest_Voronoi_volume_A3": 14.4, "largest_move_of_the_host_A": 0.14, "guest_Bader_charge_e": 1.56, "segregation_energy_eV": -0.04}}], "lowest_form": {"segregation_energy_eV": {"r²SCAN": -1.6, "PBEsol": -1.66, "RPBE": -1.49}, "agreement": "The methods agree on the sign. In r²SCAN, PBEsol and RPBE the boundary binds the guest. They span 0.17 eV, or 10% of the largest."}, "cohesion": {"method": "The cell is parted at the weakest cut that was found for the clean boundary (others may be as weak) by 13 Å of vacuum, with a dipole correction, and relaxed. The change in the work of separation is the guest's energy on the faces less that in its lowest form at the boundary (Rice and Wang's measure), so a positive one strengthens it and a negative one embrittles it. This is ideal brittle parting, with no plasticity, and it matters only as far as the guest gathers there. r²SCAN relaxed 3 of the potential's forms on the faces.", "lab_check": "This sort passed its lab check, of the sign of a guest's effect on cohesion in metals. Most of those measurements are loose, and the size of the change is unchecked.", "doubts": ["Some of these results are doubtful; see the notes after them."], "with_the_guest_in_its_lowest_form_on_or_just_under_either_face": {"form": "in place of Ru, in the outermost plane of a face", "r²SCAN": {"site_without_the_guest": {"neighbours": "7 Ru at a mean 2.61 Å"}, "guest_off_that_site_A": 0.34, "guest_to_neighbours_A": {"Ru": [2.64, 2.71, 2.75, 2.82, 2.82, 2.85, 2.9]}, "largest_move_of_the_host_A": 0.08, "guest_Bader_charge_e": 1.46, "change_in_work_function_eV": -0.26, "segregation_energy_eV": -1.84}, "change_in_work_of_separation_eV_per_guest": {"r²SCAN": -0.24, "PBEsol": -0.33, "RPBE": -0.13}, "at_this_coverage": {"r²SCAN": {"J_m2": -0.05, "percent_of_the_clean_work": -0.9}}, "agreement": "The methods agree on the sign. In r²SCAN, PBEsol and RPBE it lowers the work of separation of the boundary. They span 0.20 eV, or 61% of the largest."}, "with_the_guest_left_where_that_cut_finds_it": {"form": "in place of Ru, 0.2 Å beyond the outermost plane of a face", "r²SCAN": {"site_without_the_guest": {"neighbours": "6 Ru at a mean 2.59 Å"}, "guest_to_neighbours_A": {"Ru": [2.65, 2.69, 2.75, 2.75, 2.76, 2.77]}, "largest_move_of_the_host_A": 0.07, "guest_Bader_charge_e": 1.38, "change_in_work_function_eV": -0.44, "segregation_energy_eV": -1.82}, "change_in_work_of_separation_eV_per_guest": {"r²SCAN": -0.22, "PBEsol": -0.33, "RPBE": -0.08}, "at_this_coverage": {"r²SCAN": {"J_m2": -0.04, "percent_of_the_clean_work": -0.8}}, "agreement": "The methods agree on the sign. In r²SCAN, PBEsol and RPBE it lowers the work of this parting, which isn't the easiest. They span 0.25 eV, or 76% of the largest."}, "notes_on_the_results": {"doubts": ["In r²SCAN, on the faces, the cell without the guest is magnetic, which may be an artefact."]}}, "structure": {"about": "The lowest form at the boundary, relaxed in r²SCAN, in Å, from the guest outwards. The boundary is normal to z.", "cell": [[7.025, -5.884, 0.0], [7.025, 5.884, 0.0], [0.0, 0.0, 26.038]], "atoms": "Zr 0.00 0.00 0.00; Ru 2.28 -0.87 -1.20; Ru -2.28 -0.87 1.20; Ru -1.38 1.66 1.71; Ru 1.38 1.66 -1.71; Ru -0.20 -1.76 -2.14; Ru 0.20 -1.76 2.14; Ru -1.00 0.76 -2.59; Ru 1.00 0.76 2.59; Ru 2.51 -0.88 1.23; Ru -2.51 -0.88 -1.23; Ru 1.14 2.68 0.58; Ru -1.14 2.69 -0.58; Ru 1.20 -3.24 -0.59; Ru -1.20 -3.24 0.59; Ru -1.37 -0.21 3.59; Ru 1.37 -0.21 -3.59; Ru 3.29 1.63 1.69; Ru -3.29 1.64 -1.69; Ru -3.55 2.62 0.60; Ru 3.55 2.62 -0.60; Ru 0.20 3.21 3.08; Ru -0.20 3.21 -3.08; Ru -3.71 0.77 2.58; Ru 3.71 0.77 -2.58; Ru -2.16 -2.67 3.09; Ru 2.16 -2.67 -3.09; Ru -0.97 -4.25 -1.69; Ru 0.96 -4.25 1.69; Ru 4.69 0.15 0.00; Ru -4.69 0.15 0.00; Ru 2.52 -2.67 3.10; Ru -2.52 -2.67 -3.10; Ru 0.97 -1.12 4.58; Ru -0.97 -1.12 -4.58; Ru 3.32 -0.20 3.62; Ru -3.32 -0.20 -3.62; Ru -2.16 2.28 4.10; Ru 2.16 2.28 -4.10; Ru 0.11 5.05 1.21; Ru -0.11 5.05 -1.21; Ru 0.18 1.35 5.05; Ru -0.18 1.35 -5.05; Ru 4.52 -1.69 -2.08; Ru -4.52 -1.69 2.08; Ru 2.52 2.28 4.09; Ru -2.52 2.28 -4.09; Ru 0.17 -3.61 4.09; Ru -0.17 -3.61 -4.09; Ru 4.86 -1.71 2.04; Ru -4.86 -1.71 -2.04; Ru -3.72 -1.13 4.55; Ru 3.72 -1.13 -4.55; Ru -1.38 -2.07 5.54; Ru 1.38 -2.07 -5.54; Ru -5.65 0.76 -2.56; Ru 5.65 0.75 2.56; Ru -2.16 0.41 6.02; Ru 2.16 0.41 -6.02; Ru 2.52 0.41 6.03; Ru -2.52 0.41 -6.04; Ru 3.30 -2.07 5.54; Ru -3.30 -2.07 -5.55; Ru 0.96 3.81 5.54; Ru -0.96 3.81 -5.54; Ru -4.50 1.34 5.05; Ru 4.50 1.34 -5.06; Ru 0.18 -0.52 7.01; Ru -0.17 -0.52 -7.02; Ru -6.06 -0.21 3.61; Ru 6.06 -0.21 -3.62; Ru 4.87 1.35 5.05; Ru -4.87 1.35 -5.05; Ru 0.97 -3.00 6.52; Ru -0.96 -3.00 -6.53; Ru -1.37 2.89 6.52; Ru 1.37 2.89 -6.52; Ru 5.65 -1.13 4.55; Ru -5.65 -1.13 -4.55; Ru 0.96 1.96 7.50; Ru -0.96 1.96 -7.50; Ru -3.31 2.89 -6.52; Ru 3.31 2.89 6.52; Ru 0.18 -5.48 6.03; Ru -0.17 -5.48 -6.03; Ru -4.51 -0.51 7.01; Ru 4.51 -0.51 -7.01; Ru -2.16 -1.45 7.99; Ru 2.16 -1.45 -7.99; Ru 2.53 -1.45 8.00; Ru -2.52 -1.45 -8.00; Ru 4.86 -0.52 7.01; Ru -4.86 -0.52 -7.01; Ru -1.38 -3.92 7.50; Ru 1.38 -3.92 -7.50; Ru -3.72 1.96 7.50; Ru 3.73 1.96 -7.50; Ru -1.38 1.02 8.48; Ru 1.38 1.01 -8.49; Ru 0.18 4.43 8.00; Ru -0.18 4.43 -8.00; Ru -3.30 1.02 -8.49; Ru 3.31 1.02 8.49; Ru 0.17 -2.39 8.95; Ru -0.17 -2.39 -8.95; Ru 0.97 0.11 9.43; Ru -0.96 0.10 -9.43; Ru 0.96 -4.87 8.49; Ru -0.96 -4.87 -8.49; Ru -2.17 3.50 8.95; Ru 2.17 3.50 -8.95; Ru 2.51 3.50 8.95; Ru -2.51 3.50 -8.95; Ru -3.71 0.10 9.43; Ru 3.72 0.10 -9.43; Ru 0.18 2.56 9.94; Ru -0.18 2.56 -9.94; Ru -1.37 -0.87 10.46; Ru 1.38 -0.87 -10.47; Ru -2.16 -3.32 9.94; Ru 2.17 -3.32 -9.95; Ru 2.52 -3.33 9.94; Ru -2.52 -3.33 -9.94; Ru -5.65 0.10 -9.43; Ru 5.65 0.10 9.43; Ru 3.31 -0.87 10.46; Ru -3.31 -0.87 -10.47; Ru -2.17 1.60 10.99; Ru 2.18 1.60 -10.99; Ru -2.51 1.60 -10.99; Ru 2.51 1.60 10.99; Ru 0.95 -1.74 11.33; Ru -0.94 -1.74 -11.33; Ru 0.97 5.02 10.46; Ru -0.97 5.02 -10.47; Ru -0.17 -4.29 -10.99; Ru 0.17 -4.29 10.99; Ru 0.11 0.74 11.81; Ru -0.11 0.74 -11.81; Ru -3.73 -1.74 11.33; Ru 3.74 -1.74 -11.33; Ru -1.39 4.14 11.33; Ru 1.40 4.14 -11.33; Ru -4.57 0.74 11.81; Ru 4.58 0.74 -11.81; Ru 4.80 0.74 11.81; Ru -4.79 0.74 -11.81; Ru -1.21 -2.75 12.44; Ru 1.21 -2.75 -12.44; Ru 1.14 3.13 12.44; Ru -1.13 3.13 -12.44; Ru 3.48 -2.75 12.44; Ru -3.47 -2.75 -12.44; Ru -2.34 -0.27 13.02; Ru 2.34 -0.27 13.02; Ru 0.00 5.61 13.02"}, "run_times": ["relaxations with the learned potential PET-MAD, which propose the guest's sites, 3 runs (96 to 156 atoms): 101 to 414 s each on 16 vCPUs (AMD EPYC, Intel Xeon).", "r²SCAN relaxation, 13 runs (96 to 156 atoms): 79 to 1,320 s each on 8 vCPUs (AMD EPYC, Intel Xeon).", "r²SCAN single point, with a search for lower electronic states, in the DFT code, 2 runs (96 atoms): 659 to 694 s each on 8 vCPUs (AMD EPYC).", "PBEsol stresses of the perfect crystal, for its lattice, in the DFT code (2 atoms): 13 s on 16 vCPUs (AMD EPYC).", "PBEsol single point, with a search for lower electronic states, in the DFT code, 2 runs (96 atoms): 295 to 982 s each on 8 vCPUs (AMD EPYC, Intel Xeon).", "RPBE stresses of the perfect crystal, for its lattice, in the DFT code (2 atoms): 13 s on 16 vCPUs (AMD EPYC).", "RPBE single point, with a search for lower electronic states, in the DFT code, 2 runs (96 atoms): 255 to 483 s each on 8 vCPUs (AMD EPYC).", "r²SCAN single point, with a search for lower electronic states, in the DFT code, 8 runs (156 atoms): 1,066 to 1,541 s each on 16 vCPUs (AMD EPYC, Intel Xeon).", "PBEsol single point, with a search for lower electronic states, in the DFT code (156 atoms): 579 s on 16 vCPUs (AMD EPYC).", "PBEsol single point, with a search for lower electronic states, in the DFT code, 2 runs (156 atoms): 25 to 37 s each on one H200.", "RPBE single point, with a search for lower electronic states, in the DFT code (156 atoms): 568 s on 16 vCPUs (AMD EPYC).", "RPBE single point, with a search for lower electronic states, in the DFT code, 2 runs (156 atoms): 28 to 47 s each on one H200.", "r²SCAN relaxation (156 atoms): 44 s on one H200.", "r²SCAN relaxation, in which at least one calculation stopped for want of memory, 3 runs: 1,328 to 2,361 s each on 16 vCPUs (AMD EPYC).", "r²SCAN relaxation, 4 runs (156 to 157 atoms): 51 to 210 s each on one H100.", "r²SCAN single point, with a search for lower electronic states, in the DFT code (156 atoms): 240 s on one H200.", "r²SCAN single point, with a search for lower electronic states, in the DFT code, 2 runs (156 atoms): 295 to 340 s each on one H100.", "PBEsol single point, with a search for lower electronic states, in the DFT code, 2 runs (156 atoms): 40 to 49 s each on one H100.", "RPBE single point, with a search for lower electronic states, in the DFT code, 2 runs (156 atoms): 44 s each on one H100."]}